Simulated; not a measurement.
{"title": "The binding of C–O pairs in RuAl", "host": {"structure": "CsCl type", "space_group": "Pm-3m (221)", "sites_in_the_supercell": 108, "its_shortest_side_Å": 12.7}, "method": "Plane-wave PAW DFT in VASP 6.6.1, at 0 K and with no zero-point energy, in one periodic supercell of the ideal crystal. The learned potential PET-MAD proposed starts, and r²SCAN relaxed them. PBEsol and RPBE are single points on those structures, scaled to each one's own volume, and might themselves prefer others. All three share r²SCAN's corrections for a denser k-mesh and for elastic images. Relaxations were at a fixed lattice, at 420 eV on a 2×2×2 Γ-centred mesh. The pairs' began shaken, and any symmetry that they nearly ended with was then made exact. The guests' values are from final single points at 500 eV, on a 4×4×4 Γ-centred mesh, with Gaussian smearing of 0.2 eV extrapolated to none. The denser mesh is 5×5×5 Γ-centred, with r²SCAN's density held, so VASP warns of its stress and forces, which aren't used. The potential relaxed 39 placings of the pair, and r²SCAN 4 of those: the nearest few, and the potential's lowest. So a lower form, or a bound one further apart, can have been missed. Sites are compared without the correction for images, in the limit where the host is rich in Ru, and another composition can favour another site. No run with a guest had spin.", "definitions": "A binding energy is the total energy of the two lone guests' cells, less that of the pair's cell and the perfect one, so it's positive where they attract. It's corrected for each cell's elastic energy with its periodic images, by point dipoles in an anisotropic continuum, from r²SCAN's stresses and stiffness in all three methods. Each guest is on the site that r²SCAN found lowest for it alone, of those listed as tried, and may shift in a pair. Only the lowest place of each sort is given, and another, such as a second kind of void, can lie within 0.03 eV. The host lacks only the atoms that the guests replace. No further vacancy, antisite or third guest takes part, and nothing precipitates, though any of those may lie far lower. Spins are collinear, with no spin–orbit coupling. A relaxation volume is that by which the free crystal would swell, and a moment is that in the atom's own sphere. A guest's neighbours are the host's atoms up to 0.35 Å beyond its nearest. A lone guest's offset of under 0.1 Å from its site may only be left from a shaken start.", "lab_check": "Pairs in compounds haven't been checked against measurements.", "known_errors": "The cell's size is probably the largest error. Going from 108 to 256 atoms moved r²SCAN's binding energy of the closest pair by 0.004 eV (2%) for Al–Al in Cu and 0.005 (10%) for Cu–Cu in Al, but by 0.08 (48%) for Ti–O in Al, whose greatest fell by 0.06 (60%). So one of under about 0.1 eV may be the cell's, even where the methods agree. Relaxing at the coarser settings can leave 0.02 eV, which is 20% of a weak binding of 0.1 eV. In five cases, denser meshes moved r²SCAN's by up to 0.024 eV (at most 14% of a case's largest), and the other two methods', with the shared correction, by up to 0.04 (at most 42%). In two, a higher cutoff with harder datasets moved them by up to 0.008 eV (5%). Those tests moved a lone guest's relaxation volume by up to 1.3 Å³ (20%). A harder search with the same potential, from another seed, found no lower pair in 6 of 6 cases. All these tests were in Al or Cu, but for one of the self-consistent mesh in Mo. Halving the smearing moves a binding energy by 0.005 eV on average (5% of a weak one), and by up to 0.025. No second code has repeated these values.", "host's_volume_per_atom_Å³": {"r²SCAN": 13.27, "PBEsol": 13.19, "RPBE": 13.78}, "lone_guests_in_r²SCAN": {"C": {"site": "between the sites", "other_sites_tried_eV_above_it": {"off-centre in a vacancy of Al": 1.33, "off-centre in a vacancy of Ru": 1.78}, "neighbours_Å": "2 Al at 1.93, 4 Ru at 2.02", "Bader_charge": -1.53, "relaxation_volume_Å³": 8.6, "principal_elastic_dipoles_eV": [8.6, 8.6, 18.6]}, "O": {"site": "between the sites", "other_sites_tried_eV_above_it": {"off-centre in a vacancy of Al": 2.0, "off-centre in a vacancy of Ru": 1.06}, "neighbours_Å": "2 Al at 1.81, 4 Ru at 2.16", "Bader_charge": -1.42, "relaxation_volume_Å³": 7.8, "principal_elastic_dipoles_eV": [9.2, 9.2, 14.2]}}, "pairs": [{"distance_Å": 2.49, "binding_energy_eV": {"r²SCAN": -0.768, "PBEsol": -0.706, "RPBE": -0.619}, "of_which_the_corrections_eV": {"for_images": 0.054, "to_the_densest_mesh": -0.006}, "r²SCAN": {"shared_neighbours": 1, "change_in_relaxation_volume_Å³": 1.4, "host's_largest_move_Å": 0.46, "C": {"neighbours_Å": "1 Al at 1.91, 1 Al at 1.94, 2 Ru at 2.03, 2 Ru at 2.06", "Bader_charge": -1.5}, "O": {"neighbours_Å": "1 Al at 1.76, 1 Al at 1.81, 2 Ru at 2.04", "Bader_charge": -1.4}}}, {"distance_Å": 3.07, "binding_energy_eV": {"r²SCAN": -0.276, "PBEsol": -0.283, "RPBE": -0.249}, "of_which_the_corrections_eV": {"for_images": 0.056, "to_the_densest_mesh": -0.004}, "r²SCAN": {"shared_neighbours": 0, "change_in_relaxation_volume_Å³": 0.4, "host's_largest_move_Å": 0.44, "C": {"neighbours_Å": "2 Al at 1.93, 2 Ru at 1.98, 2 Ru at 2.08", "Bader_charge": -1.52}, "O": {"neighbours_Å": "2 Al at 1.82, 2 Ru at 2.12", "Bader_charge": -1.42}}}, {"distance_Å": 3.66, "binding_energy_eV": {"r²SCAN": -0.127, "PBEsol": -0.119, "RPBE": -0.101}, "of_which_the_corrections_eV": {"for_images": 0.042, "to_the_densest_mesh": -0.009}, "r²SCAN": {"shared_neighbours": 0, "change_in_relaxation_volume_Å³": 0.2, "host's_largest_move_Å": 0.44, "C": {"neighbours_Å": "2 Al at 1.93, 1 Ru at 2.01, 1 Ru at 2.02, 2 Ru at 2.03", "Bader_charge": -1.52}, "O": {"neighbours_Å": "2 Al at 1.81, 2 Ru at 2.15", "Bader_charge": -1.42}}}, {"distance_Å": 4.21, "binding_energy_eV": {"r²SCAN": -0.011, "PBEsol": -0.017, "RPBE": 0.004}, "of_which_the_corrections_eV": {"for_images": 0.058, "to_the_densest_mesh": -0.002}, "r²SCAN": {"shared_neighbours": 0, "change_in_relaxation_volume_Å³": 0.3, "host's_largest_move_Å": 0.43, "C": {"neighbours_Å": "2 Al at 1.93, 1 Ru at 1.99, 1 Ru at 2.01, 2 Ru at 2.03", "Bader_charge": -1.52}, "O": {"neighbours_Å": "2 Al at 1.81, 2 Ru at 2.15", "Bader_charge": -1.44}}}], "greatest_binding_energy_of_these_eV": {"r²SCAN": -0.011, "PBEsol": -0.017, "RPBE": 0.004}, "the_methods'_agreement": {"the_closest_form": "repels in r²SCAN, PBEsol and RPBE", "each_method's_lowest_form": "is within 0.02 eV of no binding in r²SCAN, PBEsol and RPBE", "methods_that_prefer_another_form_than_r²SCAN's_by_over_0.02_eV": "none"}, "atoms_near_r²SCAN's_lowest_pair_Å": "C 0.00 0.00 0.00; O -2.98 0.00 -2.98; Al -3.00 1.81 -3.00; Al -3.00 -1.81 -3.00; Al 0.01 -1.93 0.01; Al 0.01 1.93 0.01; Ru -1.41 0.00 -1.41; Ru 1.42 0.00 1.42; Ru -1.44 0.00 1.43; Ru 1.43 0.00 -1.44; Ru -4.49 0.00 -1.45; Ru -1.45 0.00 -4.49; Ru -4.50 0.00 -4.50; Al 0.00 1.52 2.99; Al 0.00 -1.52 2.99; Al 2.99 1.52 0.00; Al 2.99 -1.52 0.00; Al -5.98 1.52 -2.99; Al -5.98 -1.52 -2.99; Al -2.99 1.52 -5.98; Al -2.99 -1.52 -5.98; Al -2.99 1.57 0.02; Al -2.99 -1.57 0.02; Al 0.02 1.57 -2.99; Al 0.02 -1.57 -2.99", "run_times": ["a reference's energy against its size, by r²SCAN in VASP, 3 runs (2 to 4 atoms): 88 to 187 s each on 32 vCPUs (AMD EPYC).", "a reference's energy against its size, by PBEsol in VASP (2 atoms): 73 s on 32 vCPUs (AMD EPYC).", "a reference's energy against its size, by RPBE in VASP (2 atoms): 58 s on 32 vCPUs (Intel Xeon).", "a relaxation by r²SCAN at the quick settings, in VASP, 21 runs (108 to 110 atoms): 2,196 to 9,545 s each on 32 vCPUs (AMD EPYC, Intel Xeon).", "the strained host, for its stiffness, by r²SCAN in VASP, 6 runs (2 atoms): 704 to 907 s each on 32 vCPUs (AMD EPYC, Intel Xeon).", "tests of the perfect cell for a distortion and a moment, by r²SCAN in VASP (108 atoms): 12,940 s on 32 vCPUs (AMD EPYC).", "a single point by r²SCAN at the final settings, and on a denser mesh with its density held, in VASP, 11 runs (108 to 110 atoms): 2,471 to 14,126 s each on 32 vCPUs (AMD EPYC, Intel Xeon).", "a search with the learned potential PET-MAD, 13 runs: 26 to 139 s each on 8 vCPUs (AMD EPYC, Intel Xeon).", "a single point by PBEsol at the final settings, in VASP, 7 runs (108 to 110 atoms): 596 to 5,234 s each on 32 vCPUs (AMD EPYC).", "a single point by RPBE at the final settings, in VASP, 7 runs (108 to 110 atoms): 871 to 5,197 s each on 32 vCPUs (AMD EPYC, Intel Xeon)."]}